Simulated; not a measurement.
{"formula": "Sr4Sb2O", "space_group": "I4/mmm", "property": "second-order optical susceptibility", "method": {"name": "the symmetry of the structure as r²SCAN+rVV10 relaxed it, within 0.03 Å", "program": "dft", "known_error": "It is exact for that structure, but the relaxation can lose a weak distortion, and can't find one that the starting structure's symmetry forbids."}, "notes": ["The values leave out spin–orbit coupling.", "The remaining notes are on the crystal's structure and ground state.", "The gap in r²SCAN+rVV10 is typically 20 to 30% too narrow, by our tests.", "With spin–orbit coupling a gap in r²SCAN+rVV10 is usually too narrow, so it needn't be nearer the real one than the gap without."], "values": {"powder_d_pm_per_V": 0.0, "largest_d_with_pump_and_harmonic_polarised_alike_pm_per_V": 0.0}, "structure": {"cell": {"a": 4.957, "c": 17.214}, "sites": [["Sr", "4c", 0, 0.5, 0], ["Sr", "4e", 0, 0, 0.1682], ["Sb", "4e", 0, 0, 0.362], ["O", "2a", 0, 0, 0]], "relaxed_in": "r²SCAN+rVV10", "starting_structure": "a guess, made by putting other elements into another crystal's structure, and relaxing or resizing it with learned potentials"}, "ground_state": {"method": "r²SCAN+rVV10", "program": "dft", "energy_above_hull_meV_per_atom": 0, "magnetic_order": "none"}, "notes_on_the_results": {"notes": ["It is zero, since the crystal has an inversion centre.", "The remaining notes are on the crystal's structure and ground state.", "The crystal's relaxation began in space group I4mm with 7 atoms in the primitive cell, and ended within 0.03 Å of the higher symmetry of space group I4/mmm."]}}